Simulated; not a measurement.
{"property": "how strain changes a point defect's energies", "host": "wurtzite AlN", "formula": "AlN", "defect": "Li on a site of Al paired with Zn on a site of Al", "symbol": "Li_Al–Zn_Al", "method": "Plane-wave PAW DFT, in a supercell of 300 sites with one k-point at Γ, Gaussian smearing of 0.01 eV and no symmetry, at 0 K and without vibrations, dispersion or spin–orbit coupling. Each charge starts from its own lowest site, structure and spin, which a search of many sites, rebonded shapes and random moves had found in r²SCAN and HSE06, without strain and with an older build. HSE06 relaxed the atoms to 0.005 eV/Å without strain, and to 0.01 at each strain of the series. DD-r²SCAN and r²SCAN each moved the atoms again, without strain. Each method has its own lattice and elastic constants, and its cutoff's middle is 510 eV in HSE06, 570 eV in DD-r²SCAN and 570 eV in r²SCAN. DD-r²SCAN is a dielectric-dependent global hybrid on r²SCAN, whose 23.6% of exact exchange is the inverse of r²SCAN's optical permittivity. G₀W₀ gives only the slope of the host's gap, on r²SCAN's orbitals and lattice and among 6×6×2 k-points, and warned that its gap or screening isn't converged. Each relaxed cell was searched for lower electronic states, with an open shell's net spin held. A strained one starts from the unstrained structure and magnetic order, so another form may come lower under strain. Dipoles come from the stress less the perfect supercell's, averaged over the defect's own symmetry. Charged formation energies have Kumagai and Oba's correction, with r²SCAN's static permittivity and its slope in the strain. Their dipoles take the band edge's own slope, in place of the program's estimated offset.", "known_error": "Against measurements, and as a share of their mean size, HSE06 missed the volumes of 12 dopants in Si, Ge, GaAs and diamond by 20% on average, the pressure shifts of 16 levels in Si, Ge, GaAs and InP by 19%, and the traceless dipoles of 6 defects in Si and diamond by 26%, with every clear sign right. Most of those levels' shifts are largely the band's own. No other host was checked, and so no oxide or nitride.", "definitions": "Strain and stress are positive in tension. The conventional cell's a lies along x and its b in the plane of x and y, and tensors are listed as xx, yy, zz, yz, xz and xy. The elastic dipole is minus the formation energy's slope in the strain, with the atoms' chemical potentials fixed. The relaxation volume is that energy's slope in the pressure, where 1 Å³ is 6.24 meV/GPa. It's the crystal's change of volume at a fixed number of sites. An atom's listed neighbours are only its nearest, and may leave out bonds that are over about a tenth longer. A charged defect's values depend on where its electrons go, and have the Fermi level tied to the valence band's top unless they name the conduction band. Where a strain splits either edge, dipoles and slopes take its mean, while the series takes the highest valence state and the lowest conduction one. Under biaxial strain the crystal is a film on the named plane with a free face, and under uniaxial stress a bar along the named direction with free sides, both by linear elasticity. Slopes are for the printed orientation under each equivalent plane or direction. The series takes at each sign the one that lowers the energy most, as if the defect could turn. Each charge is oriented and turned by itself, so the difference of two charges' printed slopes needn't be a level's. The values hold only for the printed form and its copies under the host's symmetry. Any form on an unlike site or along an unlike bond (basal instead of along c, or the reverse) wasn't strained, though it can lie close in energy and have slopes of the other sign.", "notes": ["At the charge 0: Another spin lay close in the search, so the spin is uncertain.", "At the charge -2: In the search this pair lay above its separated parts at every Fermi level, so it isn't bound, and would last only while they can't move.", "By the search it can also take the charge -3 and +1, at which it wasn't strained."], "host_crystal": {"space_group": "P6_3mc", "a_b_c_Å": {"HSE06": [3.105, 3.105, 4.968], "DD-r²SCAN": [3.094, 3.094, 4.951], "r²SCAN": [3.107, 3.107, 4.979]}, "volume_per_atom_Å3": {"HSE06": 10.37, "DD-r²SCAN": 10.26, "r²SCAN": 10.41}, "bulk_modulus_GPa": {"HSE06": 212, "DD-r²SCAN": 220, "r²SCAN": 210}, "elastic_constants_in_HSE06_GPa": {"C11": 406, "C12": 140, "C13": 110, "C33": 381, "C44": 123, "C66": 133}, "band_gap_eV": {"HSE06": 5.62, "DD-r²SCAN": 6.79, "r²SCAN": 4.91}, "gap_under_pressure_meV_per_GPa": {"HSE06": 43.7, "DD-r²SCAN": 43.8, "r²SCAN": 42.1, "G₀W₀": 47.5}, "dipole_to_add_per_unit_charge_for_the_conduction_band_in_HSE06_eV": [12.2, 12.2, 4.4, 0.0, 0.0, 0.0]}, "states": [{"charge": 0, "net_spin_μB": 3, "structure_in_HSE06": {"point_group_within_0.04_Å": "m", "in_words": "One Zn has 4 N at 1.98 to 2.04 Å, and lies on a site of Al, which in the perfect crystal has 4 neighbours at a mean 1.89 Å. One Li has 4 N at 1.95 to 2.12 Å, and lies on a site of Al, which in the perfect crystal has 4 neighbours at a mean 1.89 Å. The largest moments, in μB, are 0.66 on N, 0.66 on N, 0.62 on N and 0.18 on N.", "nearest_atoms_Å": ["Li 0.74 0.43 1.20", "Zn -0.74 -0.43 -1.20", "N -0.91 -0.53 0.82", "N 0.90 0.52 -1.78", "N -0.76 -2.34 -1.77", "N -2.41 0.51 -1.77", "N 0.79 0.46 3.24", "N 2.54 -0.56 0.66", "N 0.79 2.48 0.66"]}, "Bader_charges_and_volumes_in_HSE06": "Zn +1.13 e and 10.0 Å³; Li +0.88 e and 3.1 Å³; the perfect host's Al +2.48 e and 3.7 Å³; the perfect host's N -2.48 e and 17.0 Å³", "elastic_dipole_eV": {"HSE06": [12.6, 12.5, 8.1, -0.7, -1.2, 0.1], "DD-r²SCAN": [12.9, 12.9, 8.8, -0.8, -1.3, 0.1], "r²SCAN": [11.4, 11.2, 6.6, -0.5, -0.9, 0.2]}, "relaxation_volume_Å3": {"HSE06": 8.2, "DD-r²SCAN": 8.3, "r²SCAN": 7.3}, "slopes_of_the_formation_energy": {"meV_per_%_of_biaxial_strain": {"(0 0 1)": {"HSE06": -204, "DD-r²SCAN": -208, "r²SCAN": -189}}, "meV_per_%_of_strain_under_uniaxial_stress": {"[1 0 0], [1 1 0]": {"HSE06": -73, "DD-r²SCAN": -74, "r²SCAN": -69}, "[0 1 0]": {"HSE06": -71, "DD-r²SCAN": -73, "r²SCAN": -64}}}}, {"charge": -1, "net_spin_μB": 2, "structure_in_HSE06": {"point_group_within_0.04_Å": "m", "in_words": "One Zn has 4 N at 1.98 to 2.04 Å, and lies on a site of Al, which in the perfect crystal has 4 neighbours at a mean 1.89 Å. One Li has 2 N at 1.92 Å and 2 N at 2.15 to 2.23 Å, and lies on a site of Al, which in the perfect crystal has 4 neighbours at a mean 1.89 Å. The largest moments, in μB, are 0.68 on N and 0.66 on N.", "nearest_atoms_Å": ["Li 0.84 0.48 -1.27", "Zn -0.84 -0.48 1.27", "N 2.39 -0.53 -1.79", "N 0.74 2.33 -1.79", "N 0.84 0.49 0.87", "N -2.47 0.50 0.67", "N -0.80 -2.39 0.67", "N -0.79 -0.46 3.31", "N -1.02 -0.59 -1.87"]}, "Bader_charges_and_volumes_in_HSE06": "Zn +1.12 e and 10.1 Å³; Li +0.87 e and 3.0 Å³", "elastic_dipole_eV": {"HSE06": [15.0, 16.5, 2.6, 0.8, 1.4, -1.3], "DD-r²SCAN": [15.4, 17.0, 2.8, 0.8, 1.4, -1.4], "r²SCAN": [13.7, 15.5, 1.3, 0.8, 1.3, -1.5]}, "relaxation_volume_Å3": {"HSE06": 8.2, "DD-r²SCAN": 8.1, "r²SCAN": 7.3}, "relaxation_volume_with_the_Fermi_level_at_the_conduction_band_Å3": {"HSE06": 1.2, "DD-r²SCAN": 1.1, "r²SCAN": 0.6}, "slopes_of_the_formation_energy": {"meV_per_%_of_biaxial_strain": {"(0 0 1)": {"HSE06": -300, "DD-r²SCAN": -308, "r²SCAN": -285}}, "meV_per_%_of_strain_under_uniaxial_stress": {"[1 0 0], [1 1 0]": {"HSE06": -97, "DD-r²SCAN": -99, "r²SCAN": -90}, "[0 1 0]": {"HSE06": -126, "DD-r²SCAN": -130, "r²SCAN": -124}}}}, {"charge": -2, "net_spin_μB": 1, "structure_in_HSE06": {"point_group_within_0.04_Å": "m", "in_words": "One Zn has 4 N at 1.98 to 2.06 Å, and lies on a site of Al, which in the perfect crystal has 4 neighbours at a mean 1.89 Å. One Li has 3 N at 1.96 to 1.98 Å and 1 N at 2.26 Å, and lies 0.17 Å from a site of Al, which in the perfect crystal has 4 neighbours at a mean 1.89 Å. The largest moments, in μB, are 0.66 on N.", "nearest_atoms_Å": ["Li 0.78 0.45 -1.30", "Zn -0.78 -0.45 1.30", "N -0.87 -0.50 -1.77", "N 0.91 0.52 0.95", "N 2.46 -0.49 -1.74", "N 0.81 2.38 -1.74", "N -2.41 0.54 0.71", "N -0.74 -2.36 0.71", "N -0.74 -0.42 3.36"]}, "Bader_charges_and_volumes_in_HSE06": "Zn +1.12 e and 10.0 Å³; Li +0.87 e and 2.9 Å³", "elastic_dipole_eV": {"HSE06": [19.7, 19.8, -4.0, 0.6, 1.1, -0.1], "DD-r²SCAN": [20.2, 20.3, -4.1, 0.6, 1.0, -0.1], "r²SCAN": [18.8, 18.9, -5.4, 0.7, 1.3, -0.1]}, "relaxation_volume_Å3": {"HSE06": 8.2, "DD-r²SCAN": 8.0, "r²SCAN": 7.5}, "relaxation_volume_with_the_Fermi_level_at_the_conduction_band_Å3": {"HSE06": -5.8, "DD-r²SCAN": -6.0, "r²SCAN": -6.0}, "slopes_of_the_formation_energy": {"meV_per_%_of_biaxial_strain": {"(0 0 1)": {"HSE06": -417, "DD-r²SCAN": -428, "r²SCAN": -407}}, "meV_per_%_of_strain_under_uniaxial_stress": {"[1 0 0], [1 1 0]": {"HSE06": -147, "DD-r²SCAN": -151, "r²SCAN": -144}, "[0 1 0]": {"HSE06": -150, "DD-r²SCAN": -154, "r²SCAN": -147}}}}], "levels": [{"transition": "(0/-1)", "notes": ["These charges' lowest forms are different centres, on unlike sites, along unlike axes or with their parts exchanged. So this level and its shifts hold only if the defect can move from one to the other."], "above_the_valence_band_eV": {"HSE06": 0.91, "DD-r²SCAN": 1.43, "r²SCAN": 0.54}, "growth_of_its_distance_from_the_valence_band_meV_per_GPa": {"HSE06": 0, "DD-r²SCAN": -1, "r²SCAN": 0}, "growth_of_its_distance_from_the_conduction_band_meV_per_GPa": {"HSE06": 44, "DD-r²SCAN": 45, "r²SCAN": 42}}, {"transition": "(-1/-2)", "above_the_valence_band_eV": {"HSE06": 1.65, "DD-r²SCAN": 2.2, "r²SCAN": 1.21}, "growth_of_its_distance_from_the_valence_band_meV_per_GPa": {"HSE06": 0, "DD-r²SCAN": 0, "r²SCAN": 1}, "growth_of_its_distance_from_the_conduction_band_meV_per_GPa": {"HSE06": 44, "DD-r²SCAN": 44, "r²SCAN": 41}}], "agreement_of_the_methods": "Each of the defect's volumes and slopes has 3 methods. Of the 16 that aren't close to zero, they agree on every sign, and their range is a median 7% of the largest size.", "series_in_HSE06": {"hydrostatic_pressure": {"volume_change_%": [-1.5, 0.0, 1.5], "pressure_GPa": [3.27, 0.0, -3.08], "band_gap_eV": [5.761, 5.623, 5.485], "charge_0": {"change_in_formation_energy_meV": [159, 0, -166], "mean_distance_from_Zn_to_its_4_nearest_N_Å": [1.99, 2.002, 2.015], "mean_distance_from_Li_to_its_4_nearest_N_Å": [2.037, 2.058, 2.079]}, "charge_-1": {"change_in_formation_energy_meV": [158, 0, -166], "mean_distance_from_Zn_to_its_4_nearest_N_Å": [1.991, 2.003, 2.014], "mean_distance_from_Li_to_its_3_nearest_N_Å": [1.978, 1.996, 2.014]}, "charge_-2": {"change_in_formation_energy_meV": [156, 0, -165], "mean_distance_from_Zn_to_its_4_nearest_N_Å": [1.996, 2.007, 2.019], "mean_distance_from_Li_to_its_3_nearest_N_Å": [1.957, 1.972, 1.988]}, "(0/-1)_between_different_centres_above_the_valence_band_eV": [0.91, 0.911, 0.912], "(-1/-2)_above_the_valence_band_eV": [1.652, 1.654, 1.655]}, "biaxial_strain_on_(0 0 1)": {"strain_%": [-2.0, -1.0, 0.0, 1.0, 2.0], "stress_GPa": [-10.51, -5.05, 0.0, 4.65, 8.92], "volume_change_per_unit_strain": 1.42, "band_gap_eV": [6.014, 5.84, 5.623, 5.405, 5.189], "rise_of_the_valence_top_beyond_its_mean_slope_meV": [28, -2, 0, -4, -15], "charge_0": {"change_in_formation_energy_meV": [345, 189, 0, -218, -459], "mean_distance_from_Zn_to_its_4_nearest_N_Å": [1.979, 1.99, 2.002, 2.015, 2.028], "mean_distance_from_Li_to_its_4_nearest_N_Å": [2.012, 2.035, 2.058, 2.083, 2.109]}, "charge_-1": {"change_in_formation_energy_meV": [524, 291, 0, -307, -625], "mean_distance_from_Zn_to_its_4_nearest_N_Å": [1.976, 1.989, 2.003, 2.017, 2.031], "mean_distance_from_Li_to_its_3_nearest_N_Å": [1.969, 1.982, 1.996, 2.01, 2.025]}, "charge_-2": {"change_in_formation_energy_meV": [746, 414, 0, -416, -831], "mean_distance_from_Zn_to_its_4_nearest_N_Å": [1.981, 1.993, 2.007, 2.021, 2.036], "mean_distance_from_Li_to_its_3_nearest_N_Å": [1.927, 1.949, 1.972, 1.997, 2.022]}, "(0/-1)_between_different_centres_above_the_valence_band_eV": [1.091, 1.013, 0.911, 0.822, 0.745], "(-1/-2)_above_the_valence_band_eV": [1.876, 1.777, 1.654, 1.545, 1.448]}, "uniaxial_stress_along_[1 0 0]_unless_another_is_named": {"strain_%": [-1.0, 0.0, 1.0], "stress_GPa": [-3.53, 0.0, 3.35], "volume_change_per_unit_strain": 0.51, "band_gap_eV": [5.698, 5.623, 5.544], "charge_0": {"direction": ["[0 1 0]", null, "[1 0 0]"], "change_in_formation_energy_meV": [64, 0, -80], "mean_distance_from_Zn_to_its_4_nearest_N_Å": [1.998, 2.002, 2.007], "mean_distance_from_Li_to_its_4_nearest_N_Å": [2.05, 2.058, 2.067]}, "charge_-1": {"direction": ["[1 0 0]", null, "[0 1 0]"], "change_in_formation_energy_meV": [89, 0, -129], "mean_distance_from_Zn_to_its_4_nearest_N_Å": [1.998, 2.003, 2.008], "mean_distance_from_Li_to_its_3_nearest_N_Å": [1.993, 1.996, 2.004]}, "charge_-2": {"direction": ["[1 0 0]", null, "[0 1 0]"], "change_in_formation_energy_meV": [143, 0, -152], "mean_distance_from_Zn_to_its_4_nearest_N_Å": [2.002, 2.007, 2.012], "mean_distance_from_Li_to_its_3_nearest_N_Å": [1.964, 1.972, 1.981]}, "(0/-1)_between_different_centres_above_the_valence_band_eV": [0.937, 0.911, 0.862], "(-1/-2)_above_the_valence_band_eV": [1.708, 1.654, 1.631]}}, "run_times": ["HSE06 relaxation and search for lower states of the perfect supercell, in the DFT code (300 atoms): 30 s on one H100.", "HSE06 relaxation and search for lower states, in the DFT code, 3 runs (300 atoms): 38 to 45 s each on one H100.", "HSE06 relaxations and searches for lower states under strain of the perfect supercell, in the DFT code, 4 runs (300 atoms): 50 to 97 s each on one H200.", "HSE06 relaxations and searches for lower states under strain, in the DFT code, 3 runs (300 atoms): 217 to 234 s each on one H100.", "DD-r²SCAN relaxation and search for lower states of the perfect supercell, in the DFT code (300 atoms): 43 s on one H200.", "DD-r²SCAN relaxation and search for lower states, in the DFT code, 3 runs (300 atoms): 48 to 87 s each on one H100.", "r²SCAN relaxation and search for lower states of the perfect supercell, in the DFT code (300 atoms): 66 s on 16 vCPUs (AMD EPYC).", "r²SCAN relaxation and search for lower states, in the DFT code, 3 runs (300 atoms): 249 to 424 s each on 16 vCPUs (Intel Xeon 6975P-C)."]}